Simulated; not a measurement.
{"property": "local vibrational modes of a defect", "host": "wurtzite ZnO", "formula": "ZnO", "defect": "Mg on a site of Zn paired with Si on a site of Zn", "symbol": "Mg_Zn–Si_Zn", "charge": "+2", "space_group_of_the_host": "P6_3mc", "series": ["Local modes of Si on a site of Zn paired with another defect, in wurtzite ZnO", "Local modes of Mg_Zn–Si_Zn in wurtzite ZnO, by charge", "Local modes of Mg_Zn–Si_Zn(+2) across hosts"], "method": "Every value is calculated by DFT, and not measured, in the plane-wave PAW program VASP 6.6.1, and is in the meta-GGA r²SCAN unless it's under another method's name. The cell has 72 sites, on the lattice of r²SCAN in our DFT code, with one mean-value k-point, a cutoff of 500 eV and the PAW files Mg, O_GW_new, Si and Zn_GW. Its charge has a uniform background, and its forces no correction for that. Each run began with a rough one in PBEsol, from neutral atoms, whose mismatch in charge can set off a BRMIX warning there. The form and spin that it starts from were the lowest at this charge in HSE06, in a search of many sites, shapes and spins in our DFT code, on an earlier build, in which this charge is stable for some Fermi levels. That leaves out states whose carrier spreads into the host's bands. Such a search misses a lower form in about 4% of cases. r²SCAN relaxed that start, and moved each light atom (Si#2 and Mg#1) by ±0.02 Å along three axes. The other force constants began as the perfect supercell's in r²SCAN, with guessed springs for new bonds. Those that a local mode needs were then calculated, by further moves along it, until at least 95% of it lay along calculated moves. That analysis is by our own code. To compare methods, the screened hybrid HSE06 and the GGAs PBEsol and RPBE were each set to relax the defect in that cell, and to move it there along the highest of those modes, up to three (only the highest of a degenerate set), allowing for a small change in their shape. All keep that one lattice. Each method's own would change its values. There is no dispersion term, spin–orbit coupling, temperature or zero-point expansion of the lattice.", "lab_check": "For modes of heavier atoms, r²SCAN passed a check against 45 measured lines in semiconductors, with none in an oxide. It found no mode for one. Its harmonic values of the rest were 2.0% off on average and 9% at worst, and its changes between defects in one host were 8% off, with the right sign in 269 of the 270 that were over 3%. HSE06 was about 2% off, and PBEsol and RPBE 3 to 4% too low. Over both H and heavier atoms, 45 isotope shifts were 4.6% off. Most of the measured lines were read in abstracts, reviews and tables, and no mode in a gap of the host's bands was among them.", "known_error": "In 95 defects in oxides, nitrides and other crystals with wide gaps, a cell of about twice this size changed local modes by 0.5% on average and 2.6% at most, but for one that relaxed otherwise. A 2×2×2 k-mesh changed those of about 120 defects by 0.2% on average and 3% at most. Harder PAW files at 950 eV changed 115 defects' modes by 0.5% on average and 7% at most. Moving every atom changed three defects' by at most 0.2%. A mode near a band's edge can count as local in one cell and not in another, and one can be missed if it's weakly localised, above all in a gap, or if it lies mostly on a displaced neighbour. Under 1,000 cm⁻¹ HSE06's values, which come from its forces, are now and then rough. ", "definitions": "A local mode here lies outside the perfect crystal's phonon bands (over 1% above their top, or in a gap and 2.5% clear of them), and has at least 30% of its kinetic energy on the light atoms and their neighbours. The defect's other atoms may have modes of their own, which are given apart, and only where they were calculated and lie over 2% above the bands. The point group is that of the atoms within about 3 Å of the defect, to 0.05 Å. Modes that it makes degenerate are given as one, at their mean, since the cell's shape and its k-points can split them, and can lower the point group too. Wavenumbers are harmonic unless they're called anharmonic, and are for each element's commonest isotope. Whether a mode shows in infrared absorption or Raman scattering isn't calculated. A light atom's force constants and own wavenumbers are with every other atom held, along its three principal axes, and aren't lines of a spectrum. Its quartiles are those of the wavenumbers among which its kinetic energy along that axis is shared once all atoms move. Inside the host's bands these are rough, since they rest mostly on the perfect crystal's force constants, and are no sharp lines. A small v is a vacancy.", "notes": ["It may have further local modes, whose calculation didn't settle."], "structure_in_r²SCAN": {"shape": "One Mg lies on a 4-fold site of Zn, with 4 O at 1.94 to 2.06 Å. One Si lies on a 4-fold site of Zn, with 4 O at 1.66 to 1.67 Å. Those two atoms are 3.17 Å apart.", "point_group": "Cs", "atoms_Å": {"Mg#1": "0.000 0.000 0.000", "Si#2": "0.001 1.874 -2.561", "O#3": "-1.363 2.656 -3.098", "O#4": "1.361 2.660 -3.100", "O#5": "0.000 0.299 -3.094", "O#6": "0.002 1.854 -0.895", "O#7": "1.607 -0.908 -0.604", "O#8": "-1.600 -0.920 -0.602", "O#9": "-0.002 0.017 1.956", "Zn#10": "-0.003 1.855 2.645"}, "largest_force_left_eV/Å": 0.008}, "electrons_in_r²SCAN": {"net_spin_μB": 0, "least_gap_within_one_spin_at_the_k_point_eV": 2.32, "energies_of_other_net_spins_above_it_unrelaxed_eV": {"2 μB": 2.3}}, "top_of_the_host's_phonon_bands_in_r²SCAN": "584 cm⁻¹, from the force constants of a perfect cell of 140 sites. Those lack the long-range field of the longest longitudinal optical waves, which may lie higher, or in a gap. Without that field a gap among the optical bands can also close, and a mode in it then isn't listed.", "local_modes": [{"r²SCAN_wavenumber_cm⁻¹": 836, "degeneracy": 1, "lies": "43% above the host's phonon bands", "shares_of_its_kinetic_energy": {"Si#2": 0.46, "O#4": 0.28, "O#3": 0.24}, "moves_for_a_longest_of_1": {"Si#2": "-0.97 -0.06 0.01", "O#3": "0.78 -0.42 0.29", "O#4": "0.83 0.46 -0.31", "O#5": "0.05 0.07 0.02", "O#6": "0.06 0.01 -0.01"}, "changes_of_bonds_with_those_moves": {"Si#2–O#3": -1.69, "Si#2–O#4": 1.82, "Si#2–O#5": -0.13}, "direction_of_Si#2's_move": "90° from the c axis", "isotopes_in_r²SCAN": [{"change": "³⁰Si in place of ²⁸Si at Si#2", "wavenumber_cm⁻¹": 823, "shift_cm⁻¹": -12.7}], "by_method_cm⁻¹": {"r²SCAN": 836, "HSE06": 852, "PBEsol": 809, "RPBE": 830}, "methods'_range_as_%_of_their_mean": 5.2}, {"r²SCAN_wavenumber_cm⁻¹": 833, "degeneracy": 1, "lies": "43% above the host's phonon bands", "shares_of_its_kinetic_energy": {"Si#2": 0.46, "O#5": 0.23, "O#3": 0.15, "O#4": 0.1, "O#6": 0.04}, "moves_for_a_longest_of_1": {"Si#2": "-0.06 0.94 -0.34", "O#3": "0.59 -0.39 0.25", "O#4": "-0.48 -0.33 0.21", "O#5": "0.00 -0.89 -0.27", "O#6": "0.00 -0.08 0.41", "O#7": "-0.04 0.04 -0.06", "O#8": "0.04 0.03 -0.05"}, "changes_of_bonds_with_those_moves": {"Si#2–O#3": -1.35, "Si#2–O#4": -1.12, "Si#2–O#5": 1.71, "Si#2–O#6": 0.76, "Mg#1–O#6": -0.22}, "direction_of_Si#2's_move": "70° from the c axis", "isotopes_in_r²SCAN": [{"change": "³⁰Si in place of ²⁸Si at Si#2", "wavenumber_cm⁻¹": 821, "shift_cm⁻¹": -12.7}], "by_method_cm⁻¹": {"r²SCAN": 833, "HSE06": 849, "PBEsol": 806, "RPBE": 828}, "methods'_range_as_%_of_their_mean": 5.2}, {"r²SCAN_wavenumber_cm⁻¹": 825, "degeneracy": 1, "lies": "41% above the host's phonon bands", "shares_of_its_kinetic_energy": {"Si#2": 0.44, "O#6": 0.34, "O#5": 0.17}, "moves_for_a_longest_of_1": {"Si#2": "0.01 -0.29 -0.81", "O#3": "0.13 -0.06 0.10", "O#4": "-0.15 -0.07 0.10", "O#5": "0.00 0.65 0.26", "O#6": "0.00 -0.04 1.00", "O#7": "-0.01 0.04 0.05", "O#8": "0.01 0.04 0.05", "O#9": "0.00 0.03 -0.05"}, "changes_of_bonds_with_those_moves": {"Si#2–O#3": -0.28, "Si#2–O#4": -0.33, "Si#2–O#5": -1.23, "Si#2–O#6": 1.81, "Mg#1–O#6": -0.43}, "direction_of_Si#2's_move": "20° from the c axis", "isotopes_in_r²SCAN": [{"change": "³⁰Si in place of ²⁸Si at Si#2", "wavenumber_cm⁻¹": 813, "shift_cm⁻¹": -12.2}, {"change": "¹⁸O in place of ¹⁶O at O#6", "wavenumber_cm⁻¹": 812, "shift_cm⁻¹": -13.2}], "by_method_cm⁻¹": {"r²SCAN": 825, "HSE06": 838, "PBEsol": 800, "RPBE": 818}, "methods'_range_as_%_of_their_mean": 4.7}, {"r²SCAN_wavenumber_cm⁻¹": 772, "degeneracy": 1, "lies": "32% above the host's phonon bands", "motion": "It's mostly a motion of other atoms, with under a tenth of its kinetic energy on Si#2 and Mg#1.", "shares_of_its_kinetic_energy": {"O#6": 0.26, "O#4": 0.24, "O#3": 0.24, "O#5": 0.24}, "moves_for_a_longest_of_1": {"Mg#1": "0.00 0.06 -0.06", "O#3": "-0.78 0.45 -0.31", "O#4": "0.79 0.46 -0.32", "O#5": "0.00 -0.90 -0.32", "O#6": "0.00 -0.04 1.00"}, "changes_of_bonds_with_those_moves": {"Si#2–O#3": 0.95, "Si#2–O#4": 0.96, "Si#2–O#5": 0.96, "Si#2–O#6": 1.01, "Mg#1–O#6": -0.56}}, {"r²SCAN_wavenumber_cm⁻¹": 597, "degeneracy": 1, "lies": "2% above the host's phonon bands, but so near them that the longest longitudinal optical waves, which the cell lacks, may reach it", "shares_of_its_kinetic_energy": {"Mg#1": 0.26, "O#8": 0.23, "O#7": 0.2}, "moves_for_a_longest_of_1": {"Mg#1": "0.88 0.01 0.02", "O#3": "0.02 -0.09 0.05", "O#4": "0.05 0.06 -0.05", "O#5": "-0.17 0.01 0.01", "O#6": "-0.14 -0.01 0.00", "O#7": "-0.80 0.38 0.34", "O#8": "-0.84 -0.39 -0.37", "O#9": "-0.14 0.00 -0.01"}, "changes_of_bonds_with_those_moves": {"Mg#1–O#8": 1.73, "Mg#1–O#7": -1.66}, "direction_of_Mg#1's_move": "89° from the c axis", "isotopes_in_r²SCAN": [{"change": "²⁶Mg in place of ²⁴Mg at Mg#1", "wavenumber_cm⁻¹": 591, "shift_cm⁻¹": -5.8}]}, {"r²SCAN_wavenumber_cm⁻¹": 346, "degeneracy": 1, "lies": "in the gap between the host's phonon bands, from 269 to 379 cm⁻¹", "motion": "It mainly stretches O#6–Mg#1.", "shares_of_its_kinetic_energy": {"Mg#1": 0.3, "O#5": 0.15, "O#4": 0.14, "O#3": 0.14, "O#6": 0.06, "O#9": 0.04, "Si#2": 0.03}, "moves_for_a_longest_of_1": {"Mg#1": "0.01 -0.82 0.57", "Si#2": "0.00 0.26 -0.07", "O#3": "0.14 0.08 -0.81", "O#4": "-0.17 0.13 -0.81", "O#5": "-0.04 -0.07 0.87", "O#6": "0.07 0.52 -0.02", "O#7": "0.12 -0.08 0.11", "O#8": "-0.10 -0.10 0.11", "O#9": "-0.02 -0.15 0.41", "Zn#10": "0.00 -0.07 0.00"}, "changes_of_bonds_with_those_moves": {"Mg#1–O#8": -0.11, "Mg#1–O#7": -0.12, "Mg#1–O#9": -0.15, "Mg#1–O#6": 1.47}, "direction_of_Mg#1's_move": "55° from the c axis", "isotopes_in_r²SCAN": [{"change": "³⁰Si in place of ²⁸Si at Si#2", "wavenumber_cm⁻¹": 346, "shift_cm⁻¹": -0.3}, {"change": "²⁶Mg in place of ²⁴Mg at Mg#1", "wavenumber_cm⁻¹": 342, "shift_cm⁻¹": -4.1}]}, {"r²SCAN_wavenumber_cm⁻¹": 322, "degeneracy": 1, "lies": "in the gap between the host's phonon bands, from 269 to 379 cm⁻¹", "shares_of_its_kinetic_energy": {"Mg#1": 0.27, "O#6": 0.12, "O#3": 0.08, "O#4": 0.07, "O#8": 0.07, "O#7": 0.07}, "moves_for_a_longest_of_1": {"Mg#1": "-1.00 0.04 -0.06", "Si#2": "0.15 -0.01 0.03", "O#3": "-0.20 -0.21 0.60", "O#4": "-0.21 0.18 -0.57", "O#5": "-0.08 -0.02 0.05", "O#6": "0.80 0.02 0.02", "O#7": "-0.57 0.21 0.09", "O#8": "-0.59 -0.20 -0.09", "O#9": "-0.14 0.01 -0.04"}, "changes_of_bonds_with_those_moves": {"Mg#1–O#8": -0.21, "Mg#1–O#7": 0.23}, "direction_of_Mg#1's_move": "87° from the c axis", "isotopes_in_r²SCAN": [{"change": "²⁶Mg in place of ²⁴Mg at Mg#1", "wavenumber_cm⁻¹": 319, "shift_cm⁻¹": -3.3}]}, {"r²SCAN_wavenumber_cm⁻¹": 309, "degeneracy": 1, "lies": "in the gap between the host's phonon bands, from 269 to 379 cm⁻¹", "shares_of_its_kinetic_energy": {"Mg#1": 0.38, "O#9": 0.1, "Zn#10": 0.08, "O#7": 0.04, "O#8": 0.03, "O#5": 0.02}, "moves_for_a_longest_of_1": {"Mg#1": "0.04 -0.57 -0.82", "Si#2": "0.00 0.06 0.01", "O#3": "0.00 -0.01 -0.07", "O#4": "-0.03 0.01 -0.08", "O#5": "-0.02 -0.05 0.28", "O#6": "0.02 -0.06 -0.03", "O#7": "0.29 -0.21 -0.11", "O#8": "-0.25 -0.22 -0.10", "O#9": "0.02 0.02 -0.62", "Zn#10": "0.00 0.21 0.18"}, "changes_of_bonds_with_those_moves": {"Mg#1–O#8": -0.16, "Mg#1–O#7": -0.18, "Mg#1–O#9": 0.21, "Mg#1–O#6": 0.11}, "direction_of_Mg#1's_move": "35° from the c axis", "isotopes_in_r²SCAN": [{"change": "²⁶Mg in place of ²⁴Mg at Mg#1", "wavenumber_cm⁻¹": 305, "shift_cm⁻¹": -4.7}]}, {"r²SCAN_wavenumber_cm⁻¹": 292, "degeneracy": 1, "lies": "in the gap between the host's phonon bands, from 269 to 379 cm⁻¹", "shares_of_its_kinetic_energy": {"O#5": 0.27, "Mg#1": 0.15, "O#6": 0.15, "O#4": 0.11, "O#3": 0.04}, "moves_for_a_longest_of_1": {"Mg#1": "-0.03 0.55 -0.28", "Si#2": "0.01 -0.13 0.09", "O#3": "0.14 -0.23 -0.28", "O#4": "0.19 -0.62 -0.06", "O#5": "-0.20 -0.40 0.89", "O#6": "-0.12 0.73 0.12", "O#7": "-0.03 0.05 0.06", "O#8": "-0.01 0.06 0.07", "O#9": "0.02 0.02 -0.11", "Zn#10": "0.00 0.06 -0.02"}, "changes_of_bonds_with_those_moves": {"Mg#1–O#8": 0.1, "Mg#1–O#7": 0.12, "Mg#1–O#9": 0.17}, "isotopes_in_r²SCAN": [{"change": "²⁶Mg in place of ²⁴Mg at Mg#1", "wavenumber_cm⁻¹": 290, "shift_cm⁻¹": -1.9}]}], "light_atoms_in_r²SCAN": [{"atom": "Si#2", "neighbours_Å": {"O#3": 1.661, "O#4": 1.661, "O#5": 1.663, "O#6": 1.666}, "principal_axes": [{"axis": "0.97 0.24 -0.06", "force_constant_eV/Å²": 39.6, "own_wavenumber_cm⁻¹": 620, "quartiles_cm⁻¹": [240, 520, 840]}, {"axis": "0.24 -0.93 0.28", "force_constant_eV/Å²": 39.5, "own_wavenumber_cm⁻¹": 620, "quartiles_cm⁻¹": [250, 520, 830]}, {"axis": "0.01 -0.28 -0.96", "force_constant_eV/Å²": 38.1, "own_wavenumber_cm⁻¹": 609, "quartiles_cm⁻¹": [240, 510, 830]}]}, {"atom": "Mg#1", "neighbours_Å": {"O#8": 1.942, "O#7": 1.942, "O#9": 1.956, "O#6": 2.059}, "principal_axes": [{"axis": "-1.00 -0.01 -0.01", "force_constant_eV/Å²": 15.1, "own_wavenumber_cm⁻¹": 414, "quartiles_cm⁻¹": [290, 320, 600]}, {"axis": "-0.01 0.30 0.95", "force_constant_eV/Å²": 14.1, "own_wavenumber_cm⁻¹": 399, "quartiles_cm⁻¹": [310, 310, 530]}, {"axis": "-0.01 0.95 -0.30", "force_constant_eV/Å²": 10.4, "own_wavenumber_cm⁻¹": 343, "quartiles_cm⁻¹": [230, 350, 350]}]}], "bonds_by_method_Å": {"mean from Si#2 to O#3, O#4, O#5 and O#6": {"r²SCAN": 1.663, "HSE06": 1.658, "PBEsol": 1.675, "RPBE": 1.668}, "mean from Mg#1 to O#8, O#7 and O#9": {"r²SCAN": 1.947, "HSE06": 1.944, "PBEsol": 1.957, "RPBE": 1.939}}, "host_crystal": {"primitive_cell_Å": ["3.2354 0.0000 0.0000", "-1.6177 2.8020 0.0000", "0.0000 0.0000 5.2115"], "supercell_matrices": {"72 sites": [[-1, -3, -1], [1, 3, -1], [3, 0, -1]]}}, "run_times": ["r²SCAN relaxation, force constants and local modes, in VASP, in the small cell (72 atoms): 12,314 s on 16 vCPUs (AMD EPYC).", "HSE06 relaxation and displacements, in VASP, in the small cell (72 atoms): 3,523 s on 32 vCPUs (Intel Xeon).", "PBEsol relaxation and displacements, in VASP, in the small cell (72 atoms): 1,246 s on 16 vCPUs (Intel Xeon).", "RPBE relaxation and displacements, in VASP, in the small cell (72 atoms): 942 s on 16 vCPUs (AMD EPYC).", "r²SCAN single point at another spin, in VASP, in the small cell (72 atoms): 249 s on 16 vCPUs (AMD EPYC)."]}